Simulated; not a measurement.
{"reaction": "WH2(CH3)4 + H2 → WH3(CH3)3 + CH4", "what": "Hydrogenolysis in the gas: one H of H2 takes the place of CH3 on W, and that leaves with the other.", "about": "One reaction of two uncharged molecules in the gas. The first is a precursor for atomic layer or chemical vapour deposition, a fragment of one or the product of its earlier exchanges, and the other a co-reactant, etchant, by-product or radical that it may meet. Such reactions run where doses overlap, and are only analogues of those on a surface. The reaction was listed by rule, so the same pair may react faster in another way, and its molecules may never have been made. Each is taken as a monomer, though some, such as BH3 and many of Al's, dimerise. Formulas show which atoms are joined, and no multiple bonds.", "method": {"program": "PySCF 2.15.1, in Gaussian basis sets with density fitting. Elements beyond Kr have scalar-relativistic core potentials, and lighter ones no relativity.", "search": "The learned potential OrbMol-v2 searched each molecule's shapes, conformers and spins. It sought the path from random guesses with the bonds half made, and by drawing the free molecules together, and followed each saddle down on both sides. Isomers of one complex are taken to interconvert freely.", "structures": "The lowest few forms of each molecule and the lowest path's saddles were relaxed in ωB97X-D3(BJ), in def2-TZVP with def2-SVP on C and H. So were that path's intermediates, and the reactants' complex and the deepest one where the potential binds them by over 34 kJ/mol, in one whole spin. That functional also gave the harmonic vibrations (by finite differences), the dipoles, the Mayer bond orders and the Hirshfeld charges, whose free atoms are spherical, spin-restricted Hartree–Fock ones.", "energies": "Single points on those structures in def2-TZVPD, with no counterpoise correction. ωB97M-V is the main method, and each molecule has the spin that is lowest in it. Open shells are unrestricted, and so is a singlet saddle, pair's complex or molecule with a partly filled d shell, where ωB97X-D3(BJ) finds that lower. Those states were tested for stability only in that functional, from which the others start. The d⁰ molecules of Cr, Ru and Os were tested too, unless a doubt says otherwise, but are taken as open shells only where all four functionals prefer that by 8 kJ/mol or more, since exact exchange favours it. Other singlet molecules are restricted and untested. r²SCAN has no exact exchange, and usually puts barriers too low. Spin–orbit coupling is left out, but for the levels of free O, OH and halogen atoms, which are from separate first-order PBE0 runs in our DFT code.", "CCSD(T)": "On restricted Hartree–Fock orbitals with a frozen core, in def2-TZVPP, plus MP2's change on going to def2-QZVPP. It isn't extrapolated to a complete basis. Transition metals' outer s and p shells, and the d shells of Ga to Br and In to I, are correlated in these valence bases with no counterpoise correction, which overbinds their saddles and complexes (by up to 26 kJ/mol, or 39%, in a few tests in MP2).", "thermal_terms": "Ideal gases at 1 bar, of rigid rotors with unscaled harmonic vibrations, each in one conformer. The entropy of modes under about 100 cm⁻¹ is damped by Grimme's formula. All the methods share these terms.", "rates": "Transition-state theory from the free reactants over each saddle, with Eckart's tunnelling. That is in series with their meeting, as hard spheres 5 Å across, and with the products' parting, by detailed balance with such a meeting (or for a single product, with its falling apart at kT/h). They're forward rates, in the limit of high pressure, with any complex in a steady state. An error of 10 kJ/mol changes one eightfold at 300 °C. The shared entropies' error can be tenfold too, and isn't in the spread."}, "known_errors": ["Against measurements on small molecules, ωB97M-V missed three of our five marks. Its reaction enthalpies are off by 7 kJ/mol on average (8%) in 27 cases with no transition metal, which passed, and by 20 (24%) in 14 with one, which missed. Its 16 rates of abstraction are off threefold on average, which passed. Its 12 other rates are off twentyfold, and their changes between like cases by 106%, which missed. The worst are its only two of transition metals: Ti(NMe2)4 with NH3 is ten million times too slow, for no known reason, and Fe(CO)4 with H2, which changes spin, 20,000 times too fast. Its 20 activation energies are off by 7 kJ/mol (42%), which missed. In that order CCSD(T), which lacks that Ti case, is off by 6%, 16%, elevenfold, eightfold and 21%. Four more cases have no calculated rate. Nearly all the rates are of silanes and germanes, and none is of Mo, W, Ru, Rh or Ir, nor of an exchange between centres, a silylation, an addition to an oxo or a transfer of O.", "In 47 random cases with a rate, most of them small, a separate search from other random starts gave one over ten times higher in 1 (2%), by 300,000 times, and over ten times lower in 2.", "DFT refines only the potential's lowest saddle for a stage, unless that fails. "], "molecules": {"WH2(CH3)4": {"spin": "singlet", "reacting_bonds": ["W–C 2.10 Å, order 1.10"], "charges_e": ["W +0.54"], "dipole_D": 1.91, "symmetry_number": 1}, "H2": {"spin": "singlet", "reacting_bonds": ["H–H 0.76 Å, order 1.00"], "dipole_D": 0.0, "symmetry_number": 2}, "WH3(CH3)3": {"spin": "singlet", "reacting_bonds": ["W–H 1.67 Å, order 0.93"], "charges_e": ["W +0.49"], "dipole_D": 2.18, "symmetry_number": 3}, "CH4": {"spin": "singlet", "reacting_bonds": ["H–C 1.10 Å, order 1.00"], "dipole_D": 0.0, "symmetry_number": 12}}, "reaction_enthalpy_at_298_K_kJ_mol": {"ωB97M-V": -74.1, "PW6B95-D3(BJ)": -73.7, "PBE0-D3(BJ)": -76.1, "r²SCAN-D4": -70.5, "CCSD(T)": -69.6, "range": "6.5 kJ/mol, 9% of their mean size", "signs": "agree"}, "of_which_zero_point_kJ_mol": 15.2, "reaction_entropy_at_298_K_J_mol_K": 14.3, "ωB97M-V_reaction_free_energy_at_1_bar_kJ_mol": {"100 °C": -79.5, "200 °C": -80.7, "300 °C": -81.5, "400 °C": -82.0}, "paths": [{"whole_spin": "singlet", "tries": 128, "path": "The lowest found. A lower one may exist.", "stages": [{"saddle_between": "the reactants' complex and the products' complex, by descents on the potential, whose saddle is like this one", "imaginary_mode_cm-1": "925i", "enthalpy_over_the_free_reactants_at_298_K_kJ_mol": {"ωB97M-V": 49.3, "PW6B95-D3(BJ)": 52.7, "PBE0-D3(BJ)": 43.2, "r²SCAN-D4": 48.3, "CCSD(T)": 46.1, "range": "9.5 kJ/mol, 20% of their mean size", "signs": "agree"}, "of_which_zero_point_kJ_mol": 19.8, "entropy_at_298_K_J_mol_K": -135.1, "parting": ["W–C 2.35 Å, order 0.71", "H–H 0.99 Å, order 0.37"], "forming": ["W–H 1.82 Å, order 0.54", "H–C 1.48 Å, order 0.31"], "other_bonds_between_the_two": ["W–H 1.84 Å, order 0.30"], "charge_on_the_first_reactants_atoms_e": -0.05, "structure_Å": "W 0.00 0.00 0.00; C 0.48 -0.51 -2.03; H -0.36 -0.38 -2.73; H 0.76 -1.57 -2.06; H 1.34 0.08 -2.41; C 1.99 -0.36 0.68; H 2.26 -0.30 1.74; H 2.28 -1.36 0.28; H 2.56 0.39 0.11; C -0.32 -1.24 1.97; H 0.08 -2.14 1.47; H 0.28 -1.11 2.88; H -1.36 -1.41 2.24; C -0.31 1.99 -0.69; H -1.02 1.90 -1.53; H 0.65 2.31 -1.12; H -0.68 2.76 0.00; H -1.22 -1.15 -0.26; H -1.50 0.43 0.65; H 0.11 1.10 1.44; H -0.13 0.22 1.83"}]}], "rates": {"°C": [100, 200, 300, 400], "log10_rate_constant_cm3_per_molecule_and_s": {"ωB97M-V": [-20.1, -18.5, -17.5, -16.7], "PW6B95-D3(BJ)": [-20.5, -18.9, -17.8, -17.0], "PBE0-D3(BJ)": [-19.2, -17.9, -16.9, -16.3], "r²SCAN-D4": [-19.9, -18.4, -17.4, -16.7], "CCSD(T)": [-19.6, -18.2, -17.2, -16.5], "range": [1.3, 1.0, 0.9, 0.7]}, "ωB97M-V_log10_chance_per_collision": [-11.3, -9.8, -8.8, -8.1], "ωB97M-V_limited_at_300_°C_by": "a saddle", "ωB97M-V_tunnelling_factor_at_the_highest_saddle": [1.8, 1.4, 1.3, 1.2]}, "run_times": ["search over shapes, conformers and spins, with the learned potential OrbMol-v2, 4 runs (2 to 19 atoms): 9 to 38 s each on 4 vCPUs (AMD EPYC, Intel Xeon).", "ωB97X-D3(BJ) relaxations and vibrations, and single points in four functionals, in PySCF, 3 runs (16 to 19 atoms): 497 to 816 s each on 8 vCPUs (AMD EPYC).", "search for forms with the ligands in other places, with the learned potential OrbMol-v2, 2 runs (16 to 19 atoms): 76 to 107 s each on 4 vCPUs (AMD EPYC).", "ωB97X-D3(BJ) relaxations and vibrations, and single points in four functionals, in PySCF, 3 runs (2 to 16 atoms): 8 to 530 s each on 4 vCPUs (AMD EPYC).", "search for a reaction's path, with the learned potential OrbMol-v2, 2 runs (21 atoms): 619 to 656 s each on 16 vCPUs (AMD EPYC).", "ωB97X-D3(BJ) saddle search and vibrations, and single points in four functionals, in PySCF (21 atoms): 675 s on 8 vCPUs (AMD EPYC).", "CCSD(T) in a triple-zeta basis, and MP2 in that and a quadruple-zeta one, in PySCF (21 atoms): 3,224 s on 32 vCPUs (AMD EPYC).", "CCSD(T) in a triple-zeta basis, and MP2 in that and a quadruple-zeta one, in PySCF, 2 runs (16 to 19 atoms): 1,059 to 1,740 s each on 16 vCPUs (AMD EPYC).", "CCSD(T) in a triple-zeta basis, and MP2 in that and a quadruple-zeta one, in PySCF, 2 runs (2 to 5 atoms): 4 to 7 s each on 4 vCPUs (AMD EPYC)."]}